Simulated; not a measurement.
{"property": "energy of slip along a plane", "host": "Sn", "host_structure": "β-phase", "slip": "slip by [1 0 0] on (0 1 0)", "series": ["The slip by [1 0 0] on (0 1 0) in β-phase crystals", "Slip in β-phase Sn"], "definition": "It's the generalised stacking-fault energy: the excess over the perfect crystal, for each unit of area, as the crystal above a plane slips on that below. Its highest value is the unstable fault energy, and isn't a dislocation's Peierls barrier. On the straight path the atoms and the cell relax only along the normal. Its second half mirrors its first. On the free path they also relax sideways, at right angles to the vector. No atom relaxes along the vector, and the plane keeps its smallest cell, so a lower route may exist. This slip was chosen for its wide gap and short vector, and needn't be one that the crystal uses.", "method": "r²SCAN, with plane waves and PAW, in a leaning periodic cell of 14 atoms with no vacuum, and one slip plane in its 21 Å. The learned potential PET-MAD mapped 187 shifts, up to 2.1 Å to either side of the straight path. Its lowest route gave the free path's starts. The plane waves faded out smoothly about a cutoff of 300 eV, with Gaussian smearing of 0.2 eV, and energies are taken to zero width. It was relaxed on 14×8×4 (generalised) k-points, and its energy is on 27×15×4 (generalised). The DFT code's search for lower electronic states ran on each final structure, and included magnetic ones. PBEsol, RPBE and LDA repeated the highest points as single points on r²SCAN's structures, at 300, 300 and 300 eV. The structures were scaled by 0.991 for PBEsol, 1.020 for RPBE and 0.983 for LDA, which brings the pure host to that functional's own volume. There is no spin–orbit coupling, and no vibration or temperature. Neighbours are listed out to 3.72 Å, or to 1.22 times the nearest one's distance if that is more.", "known_errors": "The energy of slip hasn't been checked against measurements. Cells half as long again moved six curves' tops by 0.3% on average. A search on a wider grid, with about four times the points, found no lower unbroken path for any of 20 curves drawn at random.", "geometry_r2SCAN": {"vector_in_the_printed_cells_ang": [0.0, -5.885, 0.0], "its_length_ang": 5.885, "gap_between_the_atomic_planes_ang": 2.943}, "straight_path": {"highest_energy_mJ_per_m2": {"r2SCAN": 424, "PBEsol": 284, "RPBE": 223, "LDA": 323}, "agreement": "The methods agree on the sign. They span 201, or 64% of their mean size.", "its_share_of_the_vector": 0.29, "steepest_slope_r2SCAN_GPa": 4.13, "curve_r2SCAN": {"share_of_the_vector": [0.062, 0.125, 0.188, 0.25, 0.29, 0.312, 0.375, 0.438, 0.5], "energy_mJ_per_m2": [36.1, 143, 290, 404, 424, 415, 334, 245, 210], "restoring_stress_GPa": [1.98, 3.62, 3.87, 1.84, -0.16, -1.18, -2.58, -1.8, 0.0], "expansion_along_the_normal_ang": [-0.02, -0.01, 0.0, 0.03, 0.04, 0.03, 0.0, -0.02, -0.02], "shortest_distance_across_the_plane_ang": ["Sn–Sn 3.06", "Sn–Sn 3.12", "Sn–Sn 3.23", "Sn–Sn 3.39", "Sn–Sn 3.49", "Sn–Sn 3.51", "Sn–Sn 3.37", "Sn–Sn 3.29", "Sn–Sn 3.26"]}, "at_the_highest_point_r2SCAN": {"on_the_coarser_mesh_mJ_per_m2": 424, "nearest_inequivalent_atoms": [{"element": "Sn", "height_ang": -4.44, "neighbours_ang": "1 Sn at 3.043, 2 Sn at 3.049, 1 Sn at 3.077, 2 Sn at 3.188", "bader_charge_e": -0.02}, {"element": "Sn", "height_ang": -1.47, "neighbours_ang": "2 Sn at 3.049, 1 Sn at 3.077, 2 Sn at 3.188, 1 Sn at 3.490, 2 Sn at 3.563", "bader_charge_e": 0.02}], "cell_ang": [[3.188, 0.0, 0.0], [0.0, 5.885, 0.0], [-1.594, 1.236, 20.634]], "atoms_ang": ["Sn 1.594 2.943 1.447", "Sn 2.391 5.885 1.447", "Sn 0.000 5.885 4.384", "Sn 0.797 2.943 4.384", "Sn 1.594 2.943 7.356", "Sn 2.391 5.885 7.356", "Sn 0.000 4.178 10.294", "Sn 0.797 1.236 10.294", "Sn 1.594 1.236 13.266", "Sn -0.797 4.178 13.266", "Sn 0.000 4.178 16.203", "Sn 0.797 1.236 16.203", "Sn 1.594 1.236 19.142", "Sn -0.797 4.178 19.142"]}}, "free_path": "It leapt 1.7 Å sideways between two points, past a ridge that wasn't calculated, so it gives no barrier.", "perfect_crystal_r2SCAN": {"space_group": "I4_1/amd (141)", "unstrained_cell_to_which_the_indices_refer": {"a_ang": 5.885, "b_ang": 5.885, "c_ang": 3.188, "alpha": 90.0, "beta": 90.0, "gamma": 90.0}, "bulk_modulus_at_fixed_shape_and_sites_GPa": 54, "atoms": [{"element": "Sn", "neighbours_ang": "4 Sn at 3.049, 2 Sn at 3.188", "bader_charge_e": 0.0}]}, "run_times": ["r²SCAN relaxation of the perfect crystal, in the DFT code (2 atoms): 27 s on 8 vCPUs (AMD EPYC).", "a search of paths of slip on the learned potential PET-MAD (8 atoms): 17 s on 16 vCPUs (AMD EPYC).", "r²SCAN single points of the perfect crystal, in the DFT code (14 atoms): 116 s on 8 vCPUs (AMD EPYC).", "r²SCAN relaxations and single points along a slip, in the DFT code, 4 runs (14 atoms): 85 to 3,059 s each on 16 vCPUs (AMD EPYC).", "PBEsol search for the perfect crystal's volume, in the DFT code (2 atoms): 20 s on 8 vCPUs (Intel Xeon).", "PBEsol single points on r²SCAN's structures, in the DFT code (14 atoms): 453 s on 16 vCPUs (Intel Xeon).", "RPBE search for the perfect crystal's volume, in the DFT code (2 atoms): 32 s on 8 vCPUs (Intel Xeon).", "RPBE single points on r²SCAN's structures, in the DFT code (14 atoms): 239 s on 16 vCPUs (AMD EPYC).", "LDA search for the perfect crystal's volume, in the DFT code (2 atoms): 20 s on 8 vCPUs (Intel Xeon).", "LDA single points on r²SCAN's structures, in the DFT code (14 atoms): 639 s on 16 vCPUs (Intel Xeon)."]}